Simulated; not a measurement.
{"film": "amorphous In–Ga oxide (In:Ga = 1:5)", "defect": "an oxygen vacancy", "series": "Oxygen vacancies in amorphous In–Ga oxide (In:Ga = 1:5), from site to site", "method": "Plane-wave PAW DFT in our DFT code, at the one k-point (¼, ¼, ¼) and at the film's own fixed lattice. r²SCAN found the structures, with the middle of a smooth cutoff at 330 eV in the searches and then at 540 eV. HSE06, DD-PBE0 and HISS are single points at those structures, at 510 eV. DD-PBE0 has 1/ε∞ = 0.298 of exact exchange, by the film's calculated ε∞, and HISS is a double range-separated hybrid. An even number of electrons was relaxed without spin, and then tested for a lower magnetic state in r²SCAN, but in the hybrids only at saddles with a narrow gap. \"HSE06, relaxed\" is no single point, but has each structure converged again in HSE06. At each charge DFT relaxed starting structures about the site, and for a full shell that stayed there a learned potential proposed more. The lowest form at the site was taken, which needn't be the lowest in the cell. Where hops were searched, it then settled, step by step, into any lower minimum that it reaches with its electrons kept, either over less than 0.2 eV or, if that minimum is no hop away, by a way no higher than its lowest hop. Values are for the settled form unless they say otherwise. A vacancy lies at that O site of the perfect film which is left over when all O are matched to those by the least movement, so it can move while trapped electrons stay on some of the same metals. An ionised one often settles at another site, and its main level then includes that move. Annealing, which wasn't done, would let an ionised one find lower sites and the glass close up further about it, and so raise its levels. A hop moves an O or H by over 1.5 Å to another site, or changes what an H is bonded to. It keeps any trapped electrons at every minimum and saddle on its way, and in r²SCAN has a barrier back of at least 0.15 eV. Its barrier is r²SCAN's highest saddle over the start, with no zero-point energy or correction for images. Where it has several, those within 0.1 eV of that one were tested too, and some lower ones, as where its prefactor is large. Its rate adds the waiting time over any of them that lengthens the wait by a quarter or more in some method. An untested one may still be the slowest. A rate is along that one way, and counts no time in any minimum but the start. A hop's end may fall further. A single hop may be undone, so these aren't the activation energies of diffusion. Climbing-image nudged elastic bands (NEBs) ran towards the likeliest neighbouring minima. A saddle was sought at each hump, and any that converged was relaxed down both sides, until saddles, or NEBs with no hump, joined the two ends, or a few rounds had run. The lowest hops found are given, with each sort of end in turn. Rates are from harmonic transition-state theory with quantum modes and no thermal expansion, times Skodje and Truhlar's tunnelling factor for a parabolic barrier. A prefactor is one saddle's rate divided by exp(−barrier/kT), so it includes the zero-point energy, which the barrier leaves out. Every method's rate has r²SCAN's prefactor, in which any other mode within 15 cm⁻¹ of zero counts as 15. The modes are the whole cell's, at the lower cutoff. Structures and charges are r²SCAN's. In, Ga and Zn count as bonded to O within 2.65, 2.35 and 2.5 Å, and to H within 2.45, 2.2 and 2.25. A bond to O is broken or made if it passes that by 0.15 Å on both sides. Coordinates are in Å from the O, the vacant site, the H or the middle of two H.", "film's_making": "The film is modelled by 8 cubic, periodic and stoichiometric cells of 180 atoms, with no surface and no hydrogen of their own. A learned potential cooled each from a melt, at 10 K/ps from 1,900 to 700 K, at no pressure. r²SCAN relaxed the cells to zero pressure, though a cube keeps a shear stress of about 1 GPa, and aged them: it put a vacancy (neutral, and +2) or a proton at each O, or a hydride beside each metal atom, relaxed, undid that and relaxed again, and kept any form that was over 0.04 eV lower with no O–O or metal–metal bond. A wider search can still find lower ones. A sputtered or ALD film isn't made so, and its structure may differ.", "known_errors": "At 34 sites r²SCAN's search was repeated with twice the effort and another seed. Of their 50 lowest barriers, 37 stayed within 0.05 eV. The rest moved by a median of 24%, and three several-fold, mostly as the defect began in another form. At the full cutoff and with opposite finite differences, 12 hops' r²SCAN prefactors moved by 0.08 of a decade (root mean square; 20%), but the harmonic approximation itself wasn't tested. Converged again in cells eight times as large, in r²SCAN at the lower cutoff, 61 barriers moved by 0.10 eV (root mean square; 12% of their mean), and most where the defect rearranges the film widely. Nine more had saddles whose filled level lay over r²SCAN's conduction edge or within 0.3 eV of it, and at least four of those ionised. Even with their electrons kept at the defect, the nine fell by 25% on average (17% in HSE06 at those structures), and two by over 75%. At the same structures, 31 r²SCAN barriers differed in VASP by 0.05 eV (root mean square; 6%). Against the RPA at the same structures, 36 barriers of defects with H were on average 12% lower in r²SCAN, and 7 to 8% in HSE06 and DD-PBE0, while HISS's scattered by 12%. For 24 of bare vacancies, the root mean square difference was 5% in HSE06 and DD-PBE0, 10% in r²SCAN and 14% in HISS. ", "lab_check": "We found no measured barrier or rate that is known to be this defect's, so these values are unchecked. Models of films' anneals and transistors' drift that were built on like calculations have missed their tests against measurements.", "cell": {"atoms": "In12 Ga60 O108", "side_Å": 12.96, "film's_density_g/cm³": 5.5}, "site": "cell 5, site 150 (Ga3), an O that was chosen at random, apart from its cell's others", "charges": [{"charge": "+2", "start": {"vacant_O_site_in_the_perfect_film,_which_isn't_the_chosen_one": {"its_metals_(and_how_many_O_each_has)": "Ga at 1.79 Å (4 O), Ga at 1.96 Å (5 O), Ga at 1.98 Å (5 O)", "Bader_charge_e": -1.33, "electron's_potential_energy_over_the_mean_at_O_eV": 0.28}}, "search": "32 relaxations at neighbouring places, 59 NEBs and 68 saddles", "hops": [{"hop": "the vacancy moves", "saddles_on_the_way": 1, "film's_change": {"furthest_move": "O by 1.76 Å", "move_over_0.5_Å": "5 O, 2 In and 1 Ga", "bonds_broken": "1 In–O and 1 Ga–O", "bonds_made": "1 In–O and 4 Ga–O"}, "saddle": {"its_unstable_mode_moves_most": "O", "moving_O's_metals": "Ga at 1.81 Å (4 O), Ga at 1.82 Å (4 O)", "atoms_within_3.5_Å_of_the_moving_O_xyz": "O 0.00 0.00 0.00; Ga -1.10 -1.31 -0.58; Ga -0.24 1.34 1.20; O 0.10 -2.04 -1.74; O 1.03 2.56 0.54; O -0.55 -0.63 2.70; O -1.78 2.14 0.58; In 1.86 -0.63 -2.13; O 2.48 -1.45 1.11; O -2.50 -1.80 0.64; O 3.01 0.50 -0.86; O -2.56 -0.82 -1.76; O 0.37 -3.01 1.15; Ga -2.27 -0.99 2.28; Ga 2.50 2.26 -0.56; In 1.23 -1.82 2.69", "imaginary_wavenumber_cm⁻¹": 84}, "end": {"metals_about_the_emptied_site": "InGa2"}, "end_over_the_start_eV": {"r²SCAN": -0.38, "HSE06": -0.37, "DD-PBE0": -0.35, "HISS": -0.26, "HSE06, relaxed": -0.38}, "barrier_eV": {"r²SCAN": 0.54, "HSE06": 0.55, "DD-PBE0": 0.56, "HISS": 0.62, "HSE06, relaxed": 0.56}, "barrier's_range_across_methods": {"eV": 0.07, "percent_of_their_mean": 13}, "zero-point_change_eV": 0.0, "rates": {"100 °C": {"prefactor_THz": 4.3, "log10_of_the_rate_per_second": {"r²SCAN": 5.3, "HSE06": 5.2, "DD-PBE0": 5.0, "HISS": 4.3, "HSE06, relaxed": 5.1}, "range_in_decades": 1.0}, "250 °C": {"prefactor_THz": 4.4, "log10_of_the_rate_per_second": {"r²SCAN": 7.4, "HSE06": 7.3, "DD-PBE0": 7.2, "HISS": 6.7, "HSE06, relaxed": 7.3}, "range_in_decades": 0.7}, "400 °C": {"prefactor_THz": 4.4, "log10_of_the_rate_per_second": {"r²SCAN": 8.6, "HSE06": 8.5, "DD-PBE0": 8.4, "HISS": 8.0, "HSE06, relaxed": 8.5}, "range_in_decades": 0.5}}}, {"hop": "the vacancy moves", "saddles_on_the_way": 2, "film's_change": {"furthest_move": "O by 1.65 Å", "move_over_0.5_Å": "7 O and 4 Ga", "bonds_broken": "2 In–O and 6 Ga–O", "bonds_made": "4 Ga–O"}, "saddle": {"its_unstable_mode_moves_most": "O", "moving_O's_metals": "Ga at 1.84 Å (4 O), Ga at 1.84 Å (4 O), Ga at 2.15 Å (5 O)", "atoms_within_3.5_Å_of_the_moving_O_xyz": "O 0.00 0.00 0.00; Ga 0.86 -1.47 -0.70; Ga -0.31 0.03 1.82; Ga 1.43 1.61 0.08; O 1.48 0.44 2.05; O -1.02 -0.19 -2.54; Ga -2.36 0.07 -1.41; O 0.03 2.82 -0.06; O -1.04 1.70 2.15; O -0.03 -3.03 -0.40; O 2.19 -2.12 0.62; O 1.87 -1.35 -2.16; O 2.44 1.46 -1.46; O -3.22 -0.57 0.13; O -2.60 1.88 -0.77; Ga -1.77 2.76 0.72; O -1.39 -1.01 2.91", "imaginary_wavenumber_cm⁻¹": 91}, "end": {"metals_about_the_emptied_site": "Ga4"}, "end_over_the_start_eV": {"r²SCAN": 0.67, "HSE06": 0.6, "DD-PBE0": 0.6, "HISS": 0.57, "HSE06, relaxed": 0.59}, "barrier_eV": {"r²SCAN": 0.99, "HSE06": 1.02, "DD-PBE0": 1.06, "HISS": 1.14, "HSE06, relaxed": 1.02}, "barrier's_range_across_methods": {"eV": 0.14, "percent_of_their_mean": 14}, "zero-point_change_eV": -0.04, "rates": {"100 °C": {"prefactor_THz": 26.0, "log10_of_the_rate_per_second": {"r²SCAN": 0.0, "HSE06": -0.3, "DD-PBE0": -0.9, "HISS": -1.9, "HSE06, relaxed": -0.3}, "range_in_decades": 1.9}, "250 °C": {"prefactor_THz": 23.0, "log10_of_the_rate_per_second": {"r²SCAN": 3.8, "HSE06": 3.6, "DD-PBE0": 3.2, "HISS": 2.4, "HSE06, relaxed": 3.6}, "range_in_decades": 1.4}, "400 °C": {"prefactor_THz": 21.0, "log10_of_the_rate_per_second": {"r²SCAN": 5.9, "HSE06": 5.7, "DD-PBE0": 5.4, "HISS": 4.8, "HSE06, relaxed": 5.7}, "range_in_decades": 1.1}}}, {"hop": "the vacancy moves", "saddles_on_the_way": 3, "film's_change": {"furthest_move": "O by 2.54 Å", "move_over_0.5_Å": "5 O and 3 Ga", "bonds_broken": "4 In–O and 3 Ga–O", "bonds_made": "7 Ga–O"}, "saddle": {"its_unstable_mode_moves_most": "O", "moving_O's_metals": "In at 1.97 Å (4 O), In at 2.01 Å (5 O)", "atoms_within_3.5_Å_of_the_moving_O_xyz": "O 0.00 0.00 0.00; In 0.89 -1.65 -0.62; In -0.71 0.59 1.79; O -1.02 -0.28 -2.37; O -0.01 2.45 0.98; Ga -2.40 -0.46 -1.10; In 1.79 2.18 0.05; O -1.24 -1.39 2.40; O -2.91 1.26 -0.60; O 2.08 -1.23 -2.21; Ga -0.53 1.35 -3.02; O 1.02 -3.08 0.89", "imaginary_wavenumber_cm⁻¹": 201}, "end": {"metals_about_the_emptied_site": "In3Ga"}, "end_over_the_start_eV": {"r²SCAN": 0.27, "HSE06": 0.15, "DD-PBE0": 0.12, "HISS": 0.16, "HSE06, relaxed": 0.14}, "barrier_eV": {"r²SCAN": 1.16, "HSE06": 1.07, "DD-PBE0": 1.06, "HISS": 1.15, "HSE06, relaxed": 1.06}, "barrier's_range_across_methods": {"eV": 0.1, "percent_of_their_mean": 9}, "zero-point_change_eV": 0.03, "rates": {"100 °C": {"prefactor_THz": 0.27, "log10_of_the_rate_per_second": {"r²SCAN": -4.3, "HSE06": -3.0, "DD-PBE0": -2.9, "HISS": -4.2, "HSE06, relaxed": -2.9}, "range_in_decades": 1.3}, "250 °C": {"prefactor_THz": 0.3, "log10_of_the_rate_per_second": {"r²SCAN": 0.3, "HSE06": 1.2, "DD-PBE0": 1.2, "HISS": 0.3, "HSE06, relaxed": 1.2}, "range_in_decades": 0.9}, "400 °C": {"prefactor_THz": 0.31, "log10_of_the_rate_per_second": {"r²SCAN": 2.8, "HSE06": 3.5, "DD-PBE0": 3.5, "HISS": 2.8, "HSE06, relaxed": 3.5}, "range_in_decades": 0.7}}}]}, {"charge": "0", "start": {"vacant_O_site_in_the_perfect_film": {"its_metals_(and_how_many_O_each_has)": "Ga at 1.87 Å (4 O), Ga at 1.88 Å (4 O), Ga at 2.03 Å (5 O)", "Bader_charge_e": -1.32, "electron's_potential_energy_over_the_mean_at_O_eV": -0.24}, "trapped_electrons": {"of_the_highest_filled_level": "Ga with 3 O has 21% (and gains 0.65 e), Ga with 3 O has 20% (and gains 0.58 e)", "closest_of_those_metals": "Ga–Ga at 2.56 Å, against 3.19 in the perfect film"}}, "search": "15 relaxations at neighbouring places, 22 NEBs and 23 saddles", "ionising": "It can give electrons to the conduction band. In r²SCAN the lowest such way found has its top 1.80 eV over the start. That is only an upper bound, and has no rate, since the band lies well over its true edge at this k-point.", "hops": [{"hop": "the vacancy moves", "saddles_on_the_way": 2, "film's_change": {"furthest_move": "O by 2.52 Å", "move_over_0.5_Å": "1 O", "bonds_broken": "2 In–O", "bonds_made": "1 In–O and 2 Ga–O"}, "saddle": {"its_unstable_mode_moves_most": "O", "moving_O's_metals": "Ga at 1.83 Å (4 O), Ga at 1.85 Å (4 O), In at 2.50 Å (6 O)", "atoms_within_3.5_Å_of_the_moving_O_xyz": "O 0.00 0.00 0.00; Ga 0.25 0.29 -1.79; Ga 0.03 -1.33 1.29; Ga -1.01 2.13 0.37; O -0.35 2.04 -1.39; In 1.99 1.16 0.97; O 1.72 -0.80 1.86; O 0.24 2.00 1.75; Ga -2.49 -1.29 -0.93; O 0.80 -2.84 0.54; O -2.34 1.28 1.40; O 2.04 0.61 -2.28; O -1.18 -1.70 2.63; O -0.13 -0.82 -3.26", "imaginary_wavenumber_cm⁻¹": 210}, "end": {"trapped_electrons": {"of_the_highest_filled_level": "Ga with 4 O has 18% (and gains 0.59 e), In with 5 O has 11% (and gains 0.35 e), In with 5 O has 10% (and gains 0.28 e)", "closest_of_those_metals": "Ga–In at 2.95 Å, against 3.34 in the perfect film"}, "metals_about_the_emptied_site": "In2Ga"}, "end_over_the_start_eV": {"r²SCAN": -0.7, "HSE06": -0.68, "DD-PBE0": -0.62, "HISS": -0.47, "HSE06, relaxed": -0.68}, "barrier_eV": {"r²SCAN": 1.41, "HSE06": 1.74, "HSE06, relaxed": 1.75}, "barrier's_range_across_methods": {"eV": 0.34, "percent_of_their_mean": 21}, "zero-point_change_eV": -0.12, "notes": ["At the saddle, in DD-PBE0 and HISS, the electrons lie in the conduction band, so there is no value.", "At the saddle, in r²SCAN, HSE06 and relaxed HSE06, the highest filled level lies over the conduction edge or within 0.3 eV of it, so in a larger cell the band may take its electrons.", "At the saddle, in HSE06, DD-PBE0 and HISS, two electrons are unpaired, though the structure was found without spin.", "At the saddle, the program warns of gap_may_close in HSE06, DD-PBE0 and HISS."]}]}], "note_on_the_runs": "A run of rough relaxations has up to four, with the time of all and the steps of the longest.", "run_times": ["rough r²SCAN relaxations of a search, in our DFT code, 16 runs (179 atoms): 195 to 1,083 s each on 4 vCPUs (AMD EPYC, Intel Xeon).", "rough r²SCAN bands, with their saddles and descents, in our DFT code, 75 runs (179 atoms): 134 to 3,343 s each on 8 vCPUs (AMD EPYC, Intel Xeon).", "rough r²SCAN bands, with their saddles and descents, in our DFT code, 6 runs (179 atoms): 345 to 2,077 s each on 4 vCPUs (AMD EPYC).", "r²SCAN saddle search and single point, in our DFT code, 5 runs (179 atoms): 225 to 1,070 s each on 8 vCPUs (AMD EPYC, Intel Xeon).", "single points in HSE06, DD-PBE0, HISS, with the search for lower states, in our DFT code, 2 runs (179 atoms): 39 to 41 s each on one H100.", "HSE06 saddle search and single point, in our DFT code (179 atoms): 30 s on one H100.", "r²SCAN relaxation and single point, in our DFT code, 4 runs (179 atoms): 193 to 589 s each on 8 vCPUs (AMD EPYC, Intel Xeon).", "HSE06 relaxation and single point, in our DFT code (179 atoms): 23 s on one H100.", "the whole cell's rough r²SCAN force constants, by finite differences, in our DFT code, 2 runs (179 atoms): 201 to 225 s each on one H100.", "single points in HSE06, DD-PBE0, HISS, with the search for lower states, in our DFT code, 6 runs (179 atoms): 663 to 13,745 s each on 16 vCPUs (AMD EPYC, Intel Xeon).", "HSE06 saddle search and single point, in our DFT code, 3 runs (179 atoms): 660 to 1,463 s each on 16 vCPUs (AMD EPYC, Intel Xeon).", "HSE06 relaxation and single point, in our DFT code, 3 runs (179 atoms): 522 to 1,441 s each on 16 vCPUs (Intel Xeon).", "the whole cell's rough r²SCAN force constants, by finite differences, in our DFT code, 4 runs (179 atoms): 12,051 to 25,695 s each on 4 vCPUs (AMD EPYC, Intel Xeon)."]}